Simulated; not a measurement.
{"formula": "BaYInO4", "space_group": "P2_1/c", "property": "effective masses", "method": {"name": "r²SCAN without spin–orbit coupling or phonons, as the bare bands' conductivity masses, averaged over each edge's carriers at 300 K", "program": "The DFT code and BoltzTraP2 26.3.1", "known_error": "In our tests against HSE06 with spin–orbit coupling, r²SCAN's mean masses were 8% off for the electrons of 12 semiconductors and 13% off for the holes of nine, which were mostly too light."}, "notes": ["A carrier's mass is the harmonic mean over directions.", "The distance to the next band is the least at one k-point, among the states within 0.1 eV of the edge.", "Values are capped at 50 mₑ. A heavier mass is only rough, and the interpolation's noise can make it far too light.", "The remaining notes are on the crystal's structure and ground state.", "The gap in r²SCAN is typically 20 to 30% too narrow, by our tests."], "values": {"electron_mass_mₑ": 0.38, "electron_masses_by_direction_mₑ": {"at 7° from [101]": 0.35, "across that direction": 0.41}, "electron_density_of_states_mass_mₑ": 0.38, "effective_density_of_conduction_states_at_300_K_per_cm3": 5.9e+18, "conduction_bottom_at": "Γ", "distance_to_the_next_conduction_band_eV": 1.81, "hole_mass_mₑ": 1.4, "hole_masses_by_direction_mₑ": {"along b": 0.57, "along c": 3.2, "normal to the bc plane": "over 50"}, "hole_density_of_states_mass_mₑ": 3.2, "effective_density_of_valence_states_at_300_K_per_cm3": 1.4e+20, "valence_top_at": "Γ", "distance_to_the_next_valence_band_eV": 0.1}, "structure": {"cell": {"a": 8.974, "b": 5.966, "c": 8.287, "beta": 104.37}, "sites": [["Ba", "4e", 0.1497, 0.2481, 0.0376], ["Y", "4e", 0.4596, 0.744, 0.5991], ["In", "4e", 0.1747, 0.7389, 0.2951], ["O", "4e", 0.0168, 0.0113, 0.2316], ["O", "4e", 0.1991, 0.6876, 0.0521], ["O", "4e", 0.3438, 0.0274, 0.8952], ["O", "4e", 0.4109, 0.567, 0.8298]], "relaxed_in": "r²SCAN", "starting_structure": "a guess, made by putting other elements into another crystal's structure, and relaxing or resizing it with learned potentials"}, "ground_state": {"method": "r²SCAN", "program": "dft", "energy_above_hull_meV_per_atom": 0, "magnetic_order": "none"}, "notes_on_the_results": {"notes": ["Holes, whose edge lies at Γ: 0.57 mₑ along b, 3.18 along c and 140 normal to the bc plane, with a harmonic mean of 1.44. Their density-of-states mass, with all bands and valleys, is 3.17 mₑ. At the edge's own wavevector, the next band lies 0.28 eV lower. Among the states within 0.1 eV of the edge, that vertical distance falls to about 0.10 eV."]}, "run_times": {"this_property": ["r²SCAN single point with band energies, 6 runs (28 atoms, 24 k-points): from 17 s (bands at 39 k-points) to 50 s (bands at 320 k-points) on 16 vCPUs (AMD EPYC), summing to 3.3 min.", "BoltzTraP2, band interpolation and Boltzmann transport (28 atoms, 7 bands, 541 irreducible k-points): 19 s on 4 vCPUs (AMD EPYC).", "Together these used 54 vCPU-minutes."]}}